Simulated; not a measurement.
{"series": "Wet etching by HF with H₃O⁺, with 3 further water molecules: [M(OH)₃–OSi(OH)₃]⁻", "what_changes": "the element M", "about": "These values are gathered from the members' own records, and the series may have further members that aren't given here. A pair of members is compared in the methods that have both. The methods disagree on it if two put it in opposite orders, each by more than any stated margin, and it's otherwise too close to tell if one is within that margin. Signs are counted likewise. A percentage is null where the mean size is within the margin. Agreement between methods doesn't show that they're right.", "quantities": [{"quantity": "the free-energy barrier at 25 °C, in kJ/mol, as the largest rise from the separate reactants, their complex or an intermediate", "methods_and_checks": ["Each cluster is a free molecule, whose name gives the bond that breaks after a dash, or as atoms 1 and 2 of its SMILES, and one step's rate isn't a film's etch rate. The functionals' values are def2-TZVPD single points by PySCF 2.15.1, in SMD water unless another continuum is named, on B3LYP-D4's structures, which a learned potential proposed, and with B3LYP-D4's vibrations. Any CCSD(T) is Psi4 1.11's DLPNO, with MP2's correction to the basis limit and ωB97M-V's solvation. The separate reactants are the cluster alone, and the etchant with its waters, each at 1 mol/L but for water, which is pure. Every method's barrier is along the path whose top is the lowest found by ωB97M-V, though it may start from a minimum beside that path, and every method's highest free energy is on that same path, which needn't be the lowest by the other methods. These calculations missed their check against measurements. ωB97M-V's barriers are 13 kJ/mol (17%) off on average for molecules in water, and order 49 of 53 clearly different pairs rightly, but its differences are about as far off as the measured ones are large. Against films' etch rates it's 27 kJ/mol (30%) off for Si, Ge and their compounds, and 44 (54%) too low for metals' oxides. It orders only 24 of 35 clear pairs of films rightly, and wrongly makes nitride faster than silica in dilute HF, and Ge slower than Si in H₂O₂.", "A metal starts with at most four neighbours here, fewer than it has in many solids, and so may react far more easily than its film. Its levels include its uptake of water, which is taken to be fast, so they aren't like for like with a nonmetal's. It can take up only the case's own few waters, which it shares with any second metal, so it may still have too few.", "The etchant's parts start together, and the cost of bringing them together from a dilute bath is left out."], "members": [{"member": "[Al(OH)₃–OSi(OH)₃]⁻", "note": "Binding first. Its zero leaves out the coming together of HF and H₃O⁺ from a dilute bath, whose free energy is +21 kJ/mol by ωB97M-V at 1 mol/L, from three waters round each.", "ωB97M-V": 42.0, "PBE0-D3(BJ)": 48.4, "r²SCAN-D4": 41.2, "LC-ωPBE-D3(BJ)": 46.0, "ωB97M-V in C-PCM": 46.2}, {"member": "[Ga(OH)₃–OSi(OH)₃]⁻", "note": "Binding first. Its zero leaves out the coming together of HF and H₃O⁺ from a dilute bath, whose free energy is +21 kJ/mol by ωB97M-V at 1 mol/L, from three waters round each.", "ωB97M-V": 27.9, "PBE0-D3(BJ)": 24.6, "r²SCAN-D4": 25.9, "LC-ωPBE-D3(BJ)": 26.5, "ωB97M-V in C-PCM": 32.1}, {"member": "[In(OH)₃–OSi(OH)₃]⁻", "note": "Binding first. Its zero leaves out the coming together of HF and H₃O⁺ from a dilute bath, whose free energy is +21 kJ/mol by ωB97M-V at 1 mol/L, from three waters round each.", "ωB97M-V": 36.5, "PBE0-D3(BJ)": 34.0, "r²SCAN-D4": 34.0, "LC-ωPBE-D3(BJ)": 32.4, "ωB97M-V in C-PCM": 41.1}], "agreement": {"margin": 4.0, "all methods": {"on_each_member's_sign": {"agree": 3, "disagree": 0}, "on_each_pair's_order": {"agree": 3, "disagree": 0}}, "PBE0-D3(BJ) against ωB97M-V": {"on_each_member's_sign": {"agree": 3, "disagree": 0}, "on_each_pair's_order": {"agree": 3, "disagree": 0}, "mean_difference": 0.2, "mean_absolute_difference_as_percent_of_the_mean_size": 11.5, "mean_absolute_difference_in_changes_between_members_as_percent_of_their_mean_size": 68.8}, "r²SCAN-D4 against ωB97M-V": {"on_each_member's_sign": {"agree": 3, "disagree": 0}, "on_each_pair's_order": {"agree": 3, "disagree": 0}, "mean_difference": -1.77, "mean_absolute_difference_as_percent_of_the_mean_size": 5.0, "mean_absolute_difference_in_changes_between_members_as_percent_of_their_mean_size": 12.1}, "LC-ωPBE-D3(BJ) against ωB97M-V": {"on_each_member's_sign": {"agree": 3, "disagree": 0}, "on_each_pair's_order": {"agree": 3, "disagree": 0}, "mean_difference": -0.5, "mean_absolute_difference_as_percent_of_the_mean_size": 8.9, "mean_absolute_difference_in_changes_between_members_as_percent_of_their_mean_size": 57.4}, "ωB97M-V in C-PCM against ωB97M-V": {"on_each_member's_sign": {"agree": 3, "disagree": 0}, "on_each_pair's_order": {"agree": 3, "disagree": 0}, "mean_difference": 4.33, "mean_absolute_difference_as_percent_of_the_mean_size": 12.2, "mean_absolute_difference_in_changes_between_members_as_percent_of_their_mean_size": 2.8}}}, {"quantity": "the path's highest free energy above the separate reactants at 25 °C, in kJ/mol", "methods_and_checks": ["Each cluster is a free molecule, whose name gives the bond that breaks after a dash, or as atoms 1 and 2 of its SMILES, and one step's rate isn't a film's etch rate. The functionals' values are def2-TZVPD single points by PySCF 2.15.1, in SMD water unless another continuum is named, on B3LYP-D4's structures, which a learned potential proposed, and with B3LYP-D4's vibrations. Any CCSD(T) is Psi4 1.11's DLPNO, with MP2's correction to the basis limit and ωB97M-V's solvation. The separate reactants are the cluster alone, and the etchant with its waters, each at 1 mol/L but for water, which is pure. Every method's barrier is along the path whose top is the lowest found by ωB97M-V, though it may start from a minimum beside that path, and every method's highest free energy is on that same path, which needn't be the lowest by the other methods. These calculations missed their check against measurements. ωB97M-V's barriers are 13 kJ/mol (17%) off on average for molecules in water, and order 49 of 53 clearly different pairs rightly, but its differences are about as far off as the measured ones are large. Against films' etch rates it's 27 kJ/mol (30%) off for Si, Ge and their compounds, and 44 (54%) too low for metals' oxides. It orders only 24 of 35 clear pairs of films rightly, and wrongly makes nitride faster than silica in dilute HF, and Ge slower than Si in H₂O₂.", "A metal starts with at most four neighbours here, fewer than it has in many solids, and so may react far more easily than its film. Its levels include its uptake of water, which is taken to be fast, so they aren't like for like with a nonmetal's. It can take up only the case's own few waters, which it shares with any second metal, so it may still have too few.", "The etchant's parts start together, and the cost of bringing them together from a dilute bath is left out."], "members": [{"member": "[Al(OH)₃–OSi(OH)₃]⁻", "ωB97M-V": -12.7, "PBE0-D3(BJ)": -15.0, "r²SCAN-D4": -17.5, "LC-ωPBE-D3(BJ)": -10.9, "ωB97M-V in C-PCM": -29.3}, {"member": "[Ga(OH)₃–OSi(OH)₃]⁻", "ωB97M-V": -26.8, "PBE0-D3(BJ)": -25.0, "r²SCAN-D4": -27.5, "LC-ωPBE-D3(BJ)": -21.8, "ωB97M-V in C-PCM": -41.2}, {"member": "[In(OH)₃–OSi(OH)₃]⁻", "ωB97M-V": -71.8, "PBE0-D3(BJ)": -58.0, "r²SCAN-D4": -73.1, "LC-ωPBE-D3(BJ)": -64.7, "ωB97M-V in C-PCM": -94.8}], "agreement": {"margin": 4.0, "all methods": {"on_each_member's_sign": {"agree": 3, "disagree": 0}, "on_each_pair's_order": {"agree": 3, "disagree": 0}}, "PBE0-D3(BJ) against ωB97M-V": {"on_each_member's_sign": {"agree": 3, "disagree": 0}, "on_each_pair's_order": {"agree": 3, "disagree": 0}, "mean_difference": 4.43, "mean_absolute_difference_as_percent_of_the_mean_size": 16.1, "mean_absolute_difference_in_changes_between_members_as_percent_of_their_mean_size": 27.2}, "r²SCAN-D4 against ωB97M-V": {"on_each_member's_sign": {"agree": 3, "disagree": 0}, "on_each_pair's_order": {"agree": 3, "disagree": 0}, "mean_difference": -2.27, "mean_absolute_difference_as_percent_of_the_mean_size": 6.1, "mean_absolute_difference_in_changes_between_members_as_percent_of_their_mean_size": 6.9}, "LC-ωPBE-D3(BJ) against ωB97M-V": {"on_each_member's_sign": {"agree": 3, "disagree": 0}, "on_each_pair's_order": {"agree": 3, "disagree": 0}, "mean_difference": 4.63, "mean_absolute_difference_as_percent_of_the_mean_size": 12.5, "mean_absolute_difference_in_changes_between_members_as_percent_of_their_mean_size": 9.0}, "ωB97M-V in C-PCM against ωB97M-V": {"on_each_member's_sign": {"agree": 3, "disagree": 0}, "on_each_pair's_order": {"agree": 3, "disagree": 0}, "mean_difference": -18.0, "mean_absolute_difference_as_percent_of_the_mean_size": 48.5, "mean_absolute_difference_in_changes_between_members_as_percent_of_their_mean_size": 14.6}}}]}